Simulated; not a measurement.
{"material": "amorphous Si₆₇Sr₁₆Ta₁₀Ti₇ oxynitride with 23% N", "family": "silicate, aluminate and oxynitride glasses", "design": {"Al": 0, "Mg": 0, "Sr": 16, "La": 0, "Y": 0, "Sc": 0, "Ta": 10, "Ti": 7, "nitrogen": 23}, "nominal_atomic_percent": {"Si": 24.86, "Sr": 5.94, "Ta": 3.71, "Ti": 2.6, "O": 48.43, "N": 14.47}, "method": "One small cell of this glass, which a learned potential quenched from the melt. r²SCAN in the DFT code relaxed the atoms without spin, in a cell whose volume the potential had set, and HSE06 was run on the result. A gap lies between a cell's highest filled and lowest empty levels at Γ, so tail and defect states count. The formation energy is from the elements' crystals and O₂ and N₂ molecules, with no correction. The quench is many orders of magnitude faster than any real melt's, and the glass has no hydrogen or pores, so a deposited film may be denser or lighter. This composition may crystallise, unmix or lose nitrogen when it is really melted.", "check_against_measurements": "None of these values has been checked against measurements.", "atoms_in_the_cell": {"N": 11, "O": 37, "Si": 19, "Sr": 4, "Ta": 3, "Ti": 2}, "shows_crystalline_order": false, "formation_energy_ev_per_atom": -2.528, "r2scan_gap_ev": 3.084, "hse06_gap_ev": 4.271, "relaxation": {"converged": true, "steps": 12, "energy_change_ev": -0.26, "largest_force_left_ev_per_angstrom": 0.056}, "structure_from_the_learned_potential": {"cubic_cell_side_angstrom": 10.228, "positions_angstrom": {"N": [[4.516, 6.201, 8.588], [7.447, 2.106, 4.585], [9.697, 5.971, 0.538], [3.644, 6.365, 1.022], [3.499, 5.58, 3.867], [9.794, 7.573, 7.942], [8.87, 8.23, 2.14], [2.455, 4.5, 9.448], [6.845, 3.161, 7.188], [7.248, 0.348, 6.284], [5.926, 5.754, 6.254]], "O": [[1.856, 4.496, 1.809], [0.226, 10.171, 7.384], [1.066, 1.985, 5.694], [0.028, 6.012, 3.027], [0.119, 9.342, 9.842], [3.791, 9.488, 2.524], [0.428, 3.107, 3.388], [4.643, 1.125, 0.889], [5.158, 0.224, 4.502], [6.143, 4.415, 3.968], [5.822, 7.309, 2.857], [4.325, 3.762, 1.131], [9.46, 8.36, 4.801], [7.518, 9.814, 3.575], [6.296, 2.754, 9.887], [3.621, 8.157, 4.621], [5.722, 0.828, 8.282], [10.119, 0.286, 3.361], [2.406, 0.119, 4.738], [8.02, 9.675, 8.708], [0.115, 3.264, 0.258], [6.084, 8.327, 7.495], [1.218, 2.293, 8.3], [5.028, 8.407, 10.12], [7.365, 5.862, 8.208], [3.045, 4.956, 6.671], [2.464, 7.922, 9.33], [8.562, 4.896, 5.877], [4.404, 3.298, 8.191], [0.066, 4.668, 8.204], [3.937, 2.872, 4.969], [2.37, 10.15, 0.397], [8.329, 4.078, 2.651], [1.273, 7.925, 1.504], [9.18, 2.177, 6.999], [2.499, 1.539, 2.467], [6.366, 2.373, 2.233]], "Si": [[9.11, 9.218, 3.484], [5.791, 2.488, 8.357], [7.265, 4.804, 6.797], [6.751, 0.503, 4.662], [3.761, 9.71, 4.2], [7.112, 3.262, 3.38], [7.757, 2.029, 6.277], [6.702, 9.848, 7.709], [3.607, 4.746, 8.188], [5.872, 6.703, 7.669], [3.953, 7.291, 9.832], [10.051, 7.124, 1.778], [9.58, 9.155, 8.426], [0.428, 1.557, 7.097], [3.294, 0.517, 1.54], [5.383, 2.582, 0.989], [3.077, 4.772, 0.823], [1.542, 8.794, 0.144], [0.966, 3.671, 9.153]], "Sr": [[0.78, 4.459, 5.455], [6.741, 9.259, 1.165], [7.802, 6.461, 4.049], [1.277, 8.343, 5.98]], "Ta": [[10.178, 4.313, 1.885], [4.459, 4.564, 5.118], [4.024, 7.081, 2.872]], "Ti": [[9.308, 6.098, 8.885], [1.218, 1.456, 3.829]]}}, "structure_relaxed_by_dft": {"cubic_cell_side_angstrom": 10.228, "positions_angstrom": {"N": [[4.492, 6.228, 8.57], [7.445, 2.086, 4.594], [9.655, 6.027, 0.451], [3.607, 6.411, 0.995], [3.489, 5.531, 3.772], [9.768, 7.578, 7.932], [8.859, 8.257, 2.137], [2.47, 4.49, 9.432], [6.875, 3.149, 7.218], [7.293, 0.358, 6.324], [5.873, 5.708, 6.271]], "O": [[1.835, 4.499, 1.776], [0.199, 10.17, 7.376], [1.152, 1.958, 5.73], [10.2, 6.006, 2.946], [0.128, 9.368, 9.837], [3.856, 9.532, 2.522], [0.439, 3.115, 3.432], [4.59, 1.19, 0.861], [5.196, 0.169, 4.566], [6.172, 4.412, 3.996], [5.792, 7.253, 2.84], [4.334, 3.825, 1.153], [9.554, 8.309, 4.773], [7.548, 9.752, 3.665], [6.283, 2.783, 9.903], [3.606, 8.14, 4.582], [5.735, 0.826, 8.306], [10.129, 0.298, 3.42], [2.427, 0.11, 4.711], [8.023, 9.67, 8.729], [0.081, 3.335, 0.248], [6.119, 8.32, 7.475], [1.192, 2.276, 8.339], [5.05, 8.422, 10.076], [7.335, 5.862, 8.214], [3.039, 4.944, 6.634], [2.463, 7.951, 9.312], [8.521, 4.898, 5.892], [4.448, 3.343, 8.147], [0.114, 4.668, 8.147], [4.021, 2.876, 4.973], [2.376, 10.137, 0.43], [8.33, 4.005, 2.633], [1.25, 7.927, 1.484], [9.231, 2.23, 6.928], [2.468, 1.548, 2.477], [6.324, 2.37, 2.256]], "Si": [[9.143, 9.195, 3.502], [5.798, 2.489, 8.374], [7.228, 4.803, 6.813], [6.78, 0.484, 4.707], [3.789, 9.701, 4.194], [7.103, 3.245, 3.388], [7.776, 2.038, 6.283], [6.712, 9.843, 7.731], [3.606, 4.76, 8.153], [5.863, 6.695, 7.66], [3.95, 7.323, 9.814], [10.013, 7.146, 1.705], [9.577, 9.155, 8.442], [0.446, 1.544, 7.108], [3.288, 0.539, 1.555], [5.358, 2.618, 0.993], [3.07, 4.809, 0.814], [1.545, 8.798, 0.136], [0.968, 3.684, 9.151]], "Sr": [[0.689, 4.414, 5.566], [6.655, 9.192, 1.304], [7.783, 6.44, 4.033], [1.332, 8.366, 5.986]], "Ta": [[10.18, 4.293, 1.925], [4.469, 4.566, 5.078], [3.997, 7.05, 2.872]], "Ti": [[9.305, 6.077, 8.831], [1.225, 1.45, 3.859]]}}, "run_times": ["a learned potential's quench at 7 K/ps in LAMMPS, 4 melts to a run, 4 runs (399 to 401 atoms): 3,004 to 3,217 s each on 4 vCPUs (Intel Xeon).", "a learned potential's quench of 6 small cells in LAMMPS (78 atoms): 333 s on 4 vCPUs (AMD EPYC).", "r²SCAN relaxation, 6 runs (76 to 80 atoms): 40 to 167 s each on 16 vCPUs (Intel Xeon).", "r²SCAN single point, 6 runs (76 to 80 atoms): 9 to 14 s each on 16 vCPUs (Intel Xeon).", "HSE06 single point, 6 runs (76 to 80 atoms): 20 to 31 s each on 16 vCPUs (Intel Xeon)."]}